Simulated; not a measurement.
{"series": "Adsorption of the methylchlorosilanes on Ru(0001), with a quarter layer of O in hcp hollows (2×2), beyond DFT", "what_changes": "the number of Cl", "about": "These values are gathered from the members' own records, and the series may have further members that aren't given here. A pair of members is compared in the methods that have both. The methods disagree on it if two put it in opposite orders, each by more than any stated margin, and it's otherwise too close to tell if one is within that margin. Signs are counted likewise. A percentage is null where the mean size is within the margin. Agreement between methods doesn't show that they're right.", "quantities": [{"quantity": "adsorption energy, in eV", "methods_and_checks": ["Plane-wave PAW DFT, with one adsorbate in a periodic slab's cell. A learned potential proposed the poses, r²SCAN+rVV10 relaxed the best, and the other functionals took its lowest structure, which they relaxed again on metals and left as it was elsewhere, so another form may be lower in them. Each value is for the lowest structure found in which the adsorbate stays whole, counted from the clean slab and the free adsorbate, and is negative for binding. A member that reacted in every start, or in effect in its lowest structure, is missing. Reactions weren't searched for and no barrier was calculated, so a member with no remark on a lower product may be only metastable too. Members can also differ in their cell, as each one's coverage shows, and unlike surfaces in their slab's thickness and in how fully they're ended. The methods beyond DFT are single points on r²SCAN+rVV10's structures. The RPA takes the whole slab and PBEsol's orbitals, and rSE adds renormalised single excitations. A CCSD(T)-corrected value is RPA+rSE's on the slab, or failing that r²SCAN+rVV10's, plus CCSD(T)'s difference from it on a capped cluster."], "members": [{"member": "SiMe3Cl", "note": "1.0 per nm²; Cl bonded to the surface's Ru at 2.54 Å; the search also met a lower product of a reaction, at -2.12 eV in r²SCAN+rVV10; in r²SCAN+rVV10 its class is unchecked against measurements; in RPA its class is unchecked against measurements", "RPA": -0.75, "r²SCAN+rVV10": -1.0, "rev-vdW-DF2": -0.83, "vdW-DF2": -0.65}, {"member": "SiCl4", "note": "1.0 per nm²; Cl bonded to the surface's Ru at 2.61 Å; the search also met a lower product of a reaction, at -2.98 eV in r²SCAN+rVV10; in r²SCAN+rVV10 its class is unchecked against measurements; in RPA its class is unchecked against measurements", "RPA": -0.55, "r²SCAN+rVV10": -0.79, "rev-vdW-DF2": -0.62, "vdW-DF2": -0.48}], "agreement": {"margin": 0.05, "all methods": {"on_each_member's_sign": {"agree": 2, "disagree": 0}, "on_each_pair's_order": {"agree": 1, "disagree": 0}}, "r²SCAN+rVV10 against RPA": {"on_each_member's_sign": {"agree": 2, "disagree": 0}, "on_each_pair's_order": {"agree": 1, "disagree": 0}, "mean_difference": -0.245, "mean_absolute_difference_as_percent_of_the_mean_size": 37.7, "mean_absolute_difference_in_changes_between_members_as_percent_of_their_mean_size": 5.0}, "rev-vdW-DF2 against RPA": {"on_each_member's_sign": {"agree": 2, "disagree": 0}, "on_each_pair's_order": {"agree": 1, "disagree": 0}, "mean_difference": -0.075, "mean_absolute_difference_as_percent_of_the_mean_size": 11.5, "mean_absolute_difference_in_changes_between_members_as_percent_of_their_mean_size": 5.0}, "vdW-DF2 against RPA": {"on_each_member's_sign": {"agree": 2, "disagree": 0}, "on_each_pair's_order": {"agree": 1, "disagree": 0}, "mean_difference": 0.085, "mean_absolute_difference_as_percent_of_the_mean_size": 13.1, "mean_absolute_difference_in_changes_between_members_as_percent_of_their_mean_size": 15.0}}}]}